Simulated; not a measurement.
{"formula": "AgPoBr4", "space_group": "Cccm", "property": "plasma frequency and Fermi velocity", "method": {"name": "r²SCAN+rVV10", "program": "The DFT code and BoltzTraP2 26.3.1", "known_error": "In our tests on 28 metals, its plasma frequencies missed the measured ones by 13% in the median and were mostly too high, most of all in the magnets Fe and FeSn, at 1.7 and 2.6 times the measured."}, "notes": ["BoltzTraP2 interpolated the bands from 12696 irreducible k-points. The sums over the Fermi surface are at 300 K, without spin–orbit coupling. The plasma frequency is Drude's, unscreened. All electrons are taken to have one mean free path λ, which isn't calculated. Correlations that make electrons heavier are left out.", "The remaining notes are on the crystal's structure and ground state.", "Nearly all the compounds of Po from which the hull is built are copies of like elements' compounds, so a missing competing phase is likelier than usual."], "caution": "The crystal's structure or ground state is in some doubt; see the notes after the results.", "values": {"plasma_frequency_eV": 4.16, "rms_fermi_velocity_1e5_m_per_s": 11.5, "resistivity_times_mean_free_path_1e-16_ohm_m2": 32.6, "lowest_plasma_frequency_eV": 0.24, "highest_plasma_frequency_eV": 5.11, "resistivity_times_mean_free_path_along_best_axis_1e-16_ohm_m2": 21.6, "resistivity_times_mean_free_path_along_worst_axis_1e-16_ohm_m2": null}, "structure": {"cell": {"a": 8.232, "b": 11.213, "c": 8.25}, "sites": [["Ag", "4a", 0, 0, 0.25], ["Po", "4e", 0.25, 0.25, 0], ["Br", "8h", 0, 0.2568, 0.25], ["Br", "8l", 0.2424, 0.0028, 0]], "relaxed_in": "r²SCAN+rVV10", "starting_structure": "a guess, made by putting other elements into another crystal's structure, with its cell estimated from like compounds, by learned potentials and a fit to DFT's volumes"}, "ground_state": {"method": "r²SCAN+rVV10", "program": "dft", "energy_above_hull_meV_per_atom": 46, "magnetic_order": "none"}, "notes_on_the_results": {"notes": ["The plasma frequency is 5.11 eV along c, 5.08 along a and 0.24 along b, with a root mean square of 4.16. On their own k-mesh, these sums have 0.16 states per eV and atom at the Fermi level.", "The resistivity times λ is 21.6 × 10⁻¹⁶ Ω m² along c, 21.9 along a and 9400 along b, with a harmonic mean of 32.6. A product of over 999 isn't given as a value, since it is only rough, and the k-mesh's noise can make it far too low.", "The remaining notes are on the crystal's structure and ground state.", "In our runs, under 1% of the halogen-rich crystals that began from a measured structure were metals without moments. So the real crystal may distort, split its valences or take moments, and have a gap, though HSE06 seldom opened one in such a metal's own structure."]}, "run_times": {"this_property": ["r²SCAN+rVV10 single point with band energies, 27 runs (12 atoms, 128 k-points): from 24 s (bands at 42 k-points) to 3.2 min (bands at 1,155 k-points) on 16 vCPUs, summing to 50 min.", "BoltzTraP2, band interpolation and Boltzmann transport, 5 runs (12 atoms, 2 bands): from 4 s (103 irreducible k-points) to 13 s (1,656 irreducible k-points) on 4 vCPUs, summing to 30 s.", "BoltzTraP2, band interpolation and Boltzmann transport, 2 runs (12 atoms, 2 bands): 92 s (4,633 irreducible k-points) and 9.9 min (12,696 irreducible k-points) on 32 vCPUs.", "Together these used 19 vCPU-hours."]}}